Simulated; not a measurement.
{"series": "Wet etching by HF₂⁻, with 3 further water molecules: Ge–H, with SiH₃ or GeH₃ on the centre", "what_changes": "the number of GeH₃ groups on the centre", "about": "These values are gathered from the members' own records, and the series may have further members that aren't given here. A pair of members is compared in the methods that have both. The methods disagree on it if two put it in opposite orders, each by more than any stated margin, and it's otherwise too close to tell if one is within that margin. Signs are counted likewise. A percentage is null where the mean size is within the margin. Agreement between methods doesn't show that they're right.", "quantities": [{"quantity": "the free-energy barrier at 25 °C, in kJ/mol, as the largest rise from the separate reactants, their complex or an intermediate", "methods_and_checks": ["Each cluster is a free molecule, whose name gives the bond that breaks after a dash, or as atoms 1 and 2 of its SMILES, and one step's rate isn't a film's etch rate. The functionals' values are def2-TZVPD single points by PySCF 2.15.1, in SMD water unless another continuum is named, on B3LYP-D4's structures, which a learned potential proposed, and with B3LYP-D4's vibrations. Any CCSD(T) is Psi4 1.11's DLPNO, with MP2's correction to the basis limit and ωB97M-V's solvation. The separate reactants are the cluster alone, and the etchant with its waters, each at 1 mol/L but for water, which is pure. Every method's barrier is along the path whose top is the lowest found by ωB97M-V, though it may start from a minimum beside that path, and every method's highest free energy is on that same path, which needn't be the lowest by the other methods. These calculations missed their check against measurements. ωB97M-V's barriers are 13 kJ/mol (17%) off on average for molecules in water, and order 49 of 53 clearly different pairs rightly, but its differences are about as far off as the measured ones are large. Against films' etch rates it's 27 kJ/mol (30%) off for Si, Ge and their compounds, and 44 (54%) too low for metals' oxides. It orders only 24 of 35 clear pairs of films rightly, and wrongly makes nitride faster than silica in dilute HF, and Ge slower than Si in H₂O₂."], "members": [{"member": "Ge(SiH₃)₃–H", "note": "Direct.", "ωB97M-V": 148.7, "PBE0-D3(BJ)": 148.3, "r²SCAN-D4": 133.4, "LC-ωPBE-D3(BJ)": 157.7, "ωB97M-V in C-PCM": 149.1}, {"member": "Ge(GeH₃)(SiH₃)₂–H", "note": "Direct.", "ωB97M-V": 146.8, "PBE0-D3(BJ)": 145.5, "r²SCAN-D4": 131.5, "LC-ωPBE-D3(BJ)": 155.5, "ωB97M-V in C-PCM": 146.5}, {"member": "Ge(GeH₃)₂(SiH₃)–H", "note": "Direct.", "ωB97M-V": 144.1, "PBE0-D3(BJ)": 142.9, "r²SCAN-D4": 129.0, "LC-ωPBE-D3(BJ)": 152.6, "ωB97M-V in C-PCM": 145.8}, {"member": "Ge(GeH₃)₃–H", "note": "Direct.", "ωB97M-V": 144.9, "PBE0-D3(BJ)": 143.4, "r²SCAN-D4": 129.0, "LC-ωPBE-D3(BJ)": 153.0, "ωB97M-V in C-PCM": 145.7}], "agreement": {"margin": 4.0, "all methods": {"on_each_member's_sign": {"agree": 4, "disagree": 0}, "on_each_pair's_order": {"agree": 0, "disagree": 0, "too_close_to_tell": 6}}, "PBE0-D3(BJ) against ωB97M-V": {"on_each_member's_sign": {"agree": 4, "disagree": 0}, "on_each_pair's_order": {"agree": 1, "disagree": 0, "too_close_to_tell": 5}, "mean_difference": -1.1, "mean_absolute_difference_as_percent_of_the_mean_size": 0.8, "mean_absolute_difference_in_changes_between_members_as_percent_of_their_mean_size": null}, "r²SCAN-D4 against ωB97M-V": {"on_each_member's_sign": {"agree": 4, "disagree": 0}, "on_each_pair's_order": {"agree": 1, "disagree": 0, "too_close_to_tell": 5}, "mean_difference": -15.4, "mean_absolute_difference_as_percent_of_the_mean_size": 10.5, "mean_absolute_difference_in_changes_between_members_as_percent_of_their_mean_size": null}, "LC-ωPBE-D3(BJ) against ωB97M-V": {"on_each_member's_sign": {"agree": 4, "disagree": 0}, "on_each_pair's_order": {"agree": 1, "disagree": 0, "too_close_to_tell": 5}, "mean_difference": 8.57, "mean_absolute_difference_as_percent_of_the_mean_size": 5.9, "mean_absolute_difference_in_changes_between_members_as_percent_of_their_mean_size": null}, "ωB97M-V in C-PCM against ωB97M-V": {"on_each_member's_sign": {"agree": 4, "disagree": 0}, "on_each_pair's_order": {"agree": 0, "disagree": 0, "too_close_to_tell": 6}, "mean_difference": 0.65, "mean_absolute_difference_as_percent_of_the_mean_size": 0.5, "mean_absolute_difference_in_changes_between_members_as_percent_of_their_mean_size": null}}}, {"quantity": "the path's highest free energy above the separate reactants at 25 °C, in kJ/mol", "methods_and_checks": ["Each cluster is a free molecule, whose name gives the bond that breaks after a dash, or as atoms 1 and 2 of its SMILES, and one step's rate isn't a film's etch rate. The functionals' values are def2-TZVPD single points by PySCF 2.15.1, in SMD water unless another continuum is named, on B3LYP-D4's structures, which a learned potential proposed, and with B3LYP-D4's vibrations. Any CCSD(T) is Psi4 1.11's DLPNO, with MP2's correction to the basis limit and ωB97M-V's solvation. The separate reactants are the cluster alone, and the etchant with its waters, each at 1 mol/L but for water, which is pure. Every method's barrier is along the path whose top is the lowest found by ωB97M-V, though it may start from a minimum beside that path, and every method's highest free energy is on that same path, which needn't be the lowest by the other methods. These calculations missed their check against measurements. ωB97M-V's barriers are 13 kJ/mol (17%) off on average for molecules in water, and order 49 of 53 clearly different pairs rightly, but its differences are about as far off as the measured ones are large. Against films' etch rates it's 27 kJ/mol (30%) off for Si, Ge and their compounds, and 44 (54%) too low for metals' oxides. It orders only 24 of 35 clear pairs of films rightly, and wrongly makes nitride faster than silica in dilute HF, and Ge slower than Si in H₂O₂."], "members": [{"member": "Ge(SiH₃)₃–H", "ωB97M-V": 148.7, "PBE0-D3(BJ)": 148.3, "r²SCAN-D4": 133.4, "LC-ωPBE-D3(BJ)": 157.7, "ωB97M-V in C-PCM": 149.1}, {"member": "Ge(GeH₃)(SiH₃)₂–H", "ωB97M-V": 146.8, "PBE0-D3(BJ)": 145.5, "r²SCAN-D4": 131.5, "LC-ωPBE-D3(BJ)": 155.5, "ωB97M-V in C-PCM": 146.5}, {"member": "Ge(GeH₃)₂(SiH₃)–H", "ωB97M-V": 144.1, "PBE0-D3(BJ)": 142.9, "r²SCAN-D4": 129.0, "LC-ωPBE-D3(BJ)": 152.6, "ωB97M-V in C-PCM": 145.8}, {"member": "Ge(GeH₃)₃–H", "ωB97M-V": 144.9, "PBE0-D3(BJ)": 143.4, "r²SCAN-D4": 129.0, "LC-ωPBE-D3(BJ)": 153.0, "ωB97M-V in C-PCM": 145.7}], "agreement": {"margin": 4.0, "all methods": {"on_each_member's_sign": {"agree": 4, "disagree": 0}, "on_each_pair's_order": {"agree": 0, "disagree": 0, "too_close_to_tell": 6}}, "PBE0-D3(BJ) against ωB97M-V": {"on_each_member's_sign": {"agree": 4, "disagree": 0}, "on_each_pair's_order": {"agree": 1, "disagree": 0, "too_close_to_tell": 5}, "mean_difference": -1.1, "mean_absolute_difference_as_percent_of_the_mean_size": 0.8, "mean_absolute_difference_in_changes_between_members_as_percent_of_their_mean_size": null}, "r²SCAN-D4 against ωB97M-V": {"on_each_member's_sign": {"agree": 4, "disagree": 0}, "on_each_pair's_order": {"agree": 1, "disagree": 0, "too_close_to_tell": 5}, "mean_difference": -15.4, "mean_absolute_difference_as_percent_of_the_mean_size": 10.5, "mean_absolute_difference_in_changes_between_members_as_percent_of_their_mean_size": null}, "LC-ωPBE-D3(BJ) against ωB97M-V": {"on_each_member's_sign": {"agree": 4, "disagree": 0}, "on_each_pair's_order": {"agree": 1, "disagree": 0, "too_close_to_tell": 5}, "mean_difference": 8.57, "mean_absolute_difference_as_percent_of_the_mean_size": 5.9, "mean_absolute_difference_in_changes_between_members_as_percent_of_their_mean_size": null}, "ωB97M-V in C-PCM against ωB97M-V": {"on_each_member's_sign": {"agree": 4, "disagree": 0}, "on_each_pair's_order": {"agree": 0, "disagree": 0, "too_close_to_tell": 6}, "mean_difference": 0.65, "mean_absolute_difference_as_percent_of_the_mean_size": 0.5, "mean_absolute_difference_in_changes_between_members_as_percent_of_their_mean_size": null}}}]}